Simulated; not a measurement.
{"formula": "NiV2Te6", "space_group": "C2/m", "property": "plasma frequency and Fermi velocity", "method": {"name": "r²SCAN+rVV10", "program": "The DFT code and BoltzTraP2 26.3.1", "known_error": "In our tests on 28 metals, its plasma frequencies missed the measured ones by 13% in the median and were mostly too high, most of all in the magnets Fe and FeSn, at 1.7 and 2.6 times the measured."}, "notes": ["BoltzTraP2 interpolated the bands from 956 irreducible k-points. The sums over the Fermi surface are at 300 K, without spin–orbit coupling. The plasma frequency is Drude's, unscreened. All electrons are taken to have one mean free path λ, which isn't calculated. Correlations that make electrons heavier are left out.", "These are the figures of the magnetic order that is given, and can change much with that order.", "The remaining notes are on the crystal's structure and ground state.", "r²SCAN+rVV10 can give a metal moments that are too large, or that the real one lacks, and can choose the wrong order."], "caution": "The crystal's structure or ground state is in some doubt; see the notes after the results.", "structure": {"cell": {"a": 13.402, "b": 3.488, "c": 10.912, "beta": 117.54}, "sites": [["Ni", "2a", 0, 0, 0], ["V", "4i", 0.3274, 0, 0.7121], ["Te", "4i", 0, 0, 0.7718], ["Te", "4i", 0.2076, 0, 0.121], ["Te", "4i", 0.3382, 0, 0.4589]], "relaxed_in": "r²SCAN+rVV10", "starting_structure": "a guess, made by putting other elements into a structure that a learned potential had relaxed, and scaling its cell"}, "values": {"plasma_frequency_eV": 1.81, "rms_fermi_velocity_1e5_m_per_s": 3.11, "resistivity_times_mean_free_path_1e-16_ohm_m2": 50.7, "lowest_plasma_frequency_eV": 0.77, "highest_plasma_frequency_eV": 2.84, "resistivity_times_mean_free_path_along_best_axis_1e-16_ohm_m2": 22.2, "resistivity_times_mean_free_path_along_worst_axis_1e-16_ohm_m2": 188}, "ground_state": {"method": "r²SCAN+rVV10", "program": "dft", "energy_above_hull_meV_per_atom": 181, "magnetic_order": "antiferromagnetic"}, "notes_on_the_results": {"notes": ["The plasma frequency is 2.84 eV along b, 1.06 at 17° from [101] and 0.77 at 4° from [10−1], with a root mean square of 1.81. On their own k-mesh, these sums have 0.32 states per eV and atom at the Fermi level.", "The resistivity times λ is 22.2 × 10⁻¹⁶ Ω m² along b, 114 at 19° from [101] and 188 at 6° from [10−1], with a harmonic mean of 50.7.", "The remaining notes are on the crystal's structure and ground state.", "A non-collinear magnetic order, of which none was calculated, is likely to be lower."]}, "run_times": {"this_property": ["r²SCAN+rVV10 single point with band energies, 8 runs (18 atoms, 200 k-points, spin-polarised): from 74 s (bands at 52 k-points) to 3.6 min (bands at 478 k-points) on 16 vCPUs (AMD EPYC), summing to 22 min.", "BoltzTraP2, band interpolation and Boltzmann transport, 4 runs (18 atoms, 16 bands): from 3 s (52 irreducible k-points) to 7 s (956 irreducible k-points) on 4 vCPUs (AMD EPYC), summing to 19 s.", "Together these used 5.9 vCPU-hours."]}}